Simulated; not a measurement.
{"formula": "Ta4Pt3S16", "space_group": "C2/m", "property": "plasma frequency and Fermi velocity", "method": {"name": "r²SCAN+rVV10", "program": "The DFT code and BoltzTraP2 26.3.1", "known_error": "In our tests on 28 metals, its plasma frequencies missed the measured ones by 13% in the median and were mostly too high, most of all in the magnets Fe and FeSn, at 1.7 and 2.6 times the measured."}, "notes": ["BoltzTraP2 interpolated the bands from 7229 irreducible k-points. The sums over the Fermi surface are at 300 K, without spin–orbit coupling. The plasma frequency is Drude's, unscreened. All electrons are taken to have one mean free path λ, which isn't calculated. Correlations that make electrons heavier are left out."], "caution": "Some of these results are doubtful; see the notes after them.", "values": {"plasma_frequency_eV": 0.93, "rms_fermi_velocity_1e5_m_per_s": 2.55, "resistivity_times_mean_free_path_1e-16_ohm_m2": 159, "lowest_plasma_frequency_eV": 0.29, "highest_plasma_frequency_eV": 1.43, "resistivity_times_mean_free_path_along_best_axis_1e-16_ohm_m2": 73.8, "resistivity_times_mean_free_path_along_worst_axis_1e-16_ohm_m2": null}, "structure": {"cell": {"a": 19.341, "b": 3.43, "c": 15.545, "beta": 120.3}, "sites": [["Pt", "2a", 0, 0, 0], ["Pt", "4i", 0.165, 0, 0.7024], ["Ta", "4i", 0.2851, 0, 0.4193], ["Ta", "4i", 0.4209, 0, 0.1511], ["S", "4i", 0.0161, 0, 0.265], ["S", "4i", 0.11, 0, 0.5231], ["S", "4i", 0.1163, 0, 0.9852], ["S", "4i", 0.1838, 0, 0.8664], ["S", "4i", 0.2307, 0, 0.2461], ["S", "4i", 0.3135, 0, 0.6008], ["S", "4i", 0.4284, 0, 0.32], ["S", "4i", 0.4577, 0, 0.8781]], "relaxed_in": "r²SCAN+rVV10", "starting_structure": "a guess, made by putting other elements into a known structure and scaling its cell"}, "ground_state": {"method": "r²SCAN+rVV10", "program": "dft", "energy_above_hull_meV_per_atom": 38, "magnetic_order": "none"}, "notes_on_the_results": {"notes": ["The plasma frequency is 1.43 eV along b, 0.68 at 13° from [10−1] and 0.29 along [101], with a root mean square of 0.93. On their own k-mesh, these sums have 0.099 states per eV and atom at the Fermi level.", "The resistivity times λ is 73.8 × 10⁻¹⁶ Ω m² along b, 227 at 20° from c and 1100 at 20° from the normal to the bc plane, with a harmonic mean of 159. A product of over 999 isn't given as a value, since it is only rough, and the k-mesh's noise can make it far too low.", "In this method it has few carriers, whose number rests on a slight overlap of the bands, so these figures are only rough.", "The remaining notes are on the crystal's structure and ground state.", "The ground state's bands, in r²SCAN+rVV10, touch or overlap only slightly, and that functional can close a real gap."]}, "run_times": {"this_property": ["r²SCAN+rVV10 single point with band energies, 21 runs (23 atoms, 135 k-points): from 19 s (bands at 64 k-points) to 89 s (bands at 904 k-points) on 16 vCPUs (AMD EPYC), summing to 19 min.", "BoltzTraP2, band interpolation and Boltzmann transport, 5 runs (23 atoms, 5 bands): from 2 s (138 irreducible k-points) to 36 s (2,503 irreducible k-points) on 4 vCPUs (AMD EPYC), summing to 50 s.", "BoltzTraP2, band interpolation and Boltzmann transport (23 atoms, 5 bands, 7,229 irreducible k-points): 1.7 min on 32 vCPUs (AMD EPYC).", "Together these used 6.1 vCPU-hours."]}}